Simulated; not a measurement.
{"reaction": "WH(CH3)5 + AlH3 → WH2(CH3)4 + AlH2(CH3)", "what": "Exchange of ligands in the gas: CH3 on W changes places with H on the Al of AlH3.", "about": "One reaction of two uncharged molecules in the gas. The first is a precursor for atomic layer or chemical vapour deposition, a fragment of one or the product of its earlier exchanges, and the other a co-reactant, etchant, by-product or radical that it may meet. Such reactions run where doses overlap, and are only analogues of those on a surface. The reaction was listed by rule, so the same pair may react faster in another way, and its molecules may never have been made. Each is taken as a monomer, though some, such as BH3 and many of Al's, dimerise. Formulas show which atoms are joined, and no multiple bonds.", "method": {"program": "PySCF 2.15.1, in Gaussian basis sets with density fitting. Elements beyond Kr have scalar-relativistic core potentials, and lighter ones no relativity.", "search": "The learned potential OrbMol-v2 searched each molecule's shapes, conformers and spins. It sought the path from random guesses with the bonds half made, and by drawing the free molecules together, and followed each saddle down on both sides. Isomers of one complex are taken to interconvert freely.", "structures": "The lowest few forms of each molecule and the lowest path's saddles were relaxed in ωB97X-D3(BJ), in def2-TZVP with def2-SVP on C and H. So were that path's intermediates, and the reactants' complex and the deepest one where the potential binds them by over 34 kJ/mol, in one whole spin. That functional also gave the harmonic vibrations (by finite differences), the dipoles, the Mayer bond orders and the Hirshfeld charges, whose free atoms are spherical, spin-restricted Hartree–Fock ones.", "energies": "Single points on those structures in def2-TZVPD, with no counterpoise correction. ωB97M-V is the main method, and each molecule has the spin that is lowest in it. Open shells are unrestricted, and so is a singlet saddle, pair's complex or molecule with a partly filled d shell, where ωB97X-D3(BJ) finds that lower. Those states were tested for stability only in that functional, from which the others start. The d⁰ molecules of Cr, Ru and Os were tested too, unless a doubt says otherwise, but are taken as open shells only where all four functionals prefer that by 8 kJ/mol or more, since exact exchange favours it. Other singlet molecules are restricted and untested. r²SCAN has no exact exchange, and usually puts barriers too low. Spin–orbit coupling is left out, but for the levels of free O, OH and halogen atoms, which are from separate first-order PBE0 runs in our DFT code.", "CCSD(T)": "On restricted Hartree–Fock orbitals with a frozen core, in def2-TZVPP, plus MP2's change on going to def2-QZVPP. It isn't extrapolated to a complete basis. Transition metals' outer s and p shells, and the d shells of Ga to Br and In to I, are correlated in these valence bases with no counterpoise correction, which overbinds their saddles and complexes (by up to 26 kJ/mol, or 39%, in a few tests in MP2).", "thermal_terms": "Ideal gases at 1 bar, of rigid rotors with unscaled harmonic vibrations, each in one conformer. The entropy of modes under about 100 cm⁻¹ is damped by Grimme's formula. All the methods share these terms.", "rates": "Transition-state theory from the free reactants over each saddle, with Eckart's tunnelling. That is in series with their meeting, as hard spheres 5 Å across, and with the products' parting, by detailed balance with such a meeting (or for a single product, with its falling apart at kT/h). They're forward rates, in the limit of high pressure, with any complex in a steady state. An error of 10 kJ/mol changes one eightfold at 300 °C. The shared entropies' error can be tenfold too, and isn't in the spread."}, "known_errors": ["Against measurements on small molecules, ωB97M-V missed three of our five marks. Its reaction enthalpies are off by 7 kJ/mol on average (8%) in 27 cases with no transition metal, which passed, and by 20 (24%) in 14 with one, which missed. Its 16 rates of abstraction are off threefold on average, which passed. Its 12 other rates are off twentyfold, and their changes between like cases by 106%, which missed. The worst are its only two of transition metals: Ti(NMe2)4 with NH3 is ten million times too slow, for no known reason, and Fe(CO)4 with H2, which changes spin, 20,000 times too fast. Its 20 activation energies are off by 7 kJ/mol (42%), which missed. In that order CCSD(T), which lacks that Ti case, is off by 6%, 16%, elevenfold, eightfold and 21%. Four more cases have no calculated rate. Nearly all the rates are of silanes and germanes, and none is of Mo, W, Ru, Rh or Ir, nor of an exchange between centres, a silylation, an addition to an oxo or a transfer of O.", "In 47 random cases with a rate, most of them small, a separate search from other random starts gave one over ten times higher in 1 (2%), by 300,000 times, and over ten times lower in 2.", "DFT refines only the potential's lowest saddle for a stage, unless that fails. "], "molecules": {"WH(CH3)5": {"spin": "singlet", "reacting_bonds": ["W–C 2.13 Å, order 1.08"], "charges_e": ["W +0.58"], "dipole_D": 1.57, "symmetry_number": 1}, "AlH3": {"spin": "singlet", "reacting_bonds": ["Al–H 1.59 Å, order 0.95"], "charges_e": ["Al +0.49"], "dipole_D": 0.0, "symmetry_number": 6}, "WH2(CH3)4": {"spin": "singlet", "reacting_bonds": ["W–H 1.68 Å, order 0.92"], "charges_e": ["W +0.54"], "dipole_D": 1.91, "symmetry_number": 1}, "AlH2(CH3)": {"spin": "singlet", "reacting_bonds": ["Al–C 1.95 Å, order 1.07"], "charges_e": ["Al +0.52"], "dipole_D": 0.82, "symmetry_number": 2}}, "reaction_enthalpy_at_298_K_kJ_mol": {"ωB97M-V": -52.6, "PW6B95-D3(BJ)": -51.7, "PBE0-D3(BJ)": -55.6, "r²SCAN-D4": -54.0, "CCSD(T)": -47.2, "range": "8.4 kJ/mol, 16% of their mean size", "signs": "agree"}, "of_which_zero_point_kJ_mol": 0.7, "reaction_entropy_at_298_K_J_mol_K": 37.8, "ωB97M-V_reaction_free_energy_at_1_bar_kJ_mol": {"100 °C": -66.4, "200 °C": -69.5, "300 °C": -72.5, "400 °C": -75.4}, "paths": [{"whole_spin": "singlet", "tries": 64, "path": "The lowest found. A lower one may exist.", "stages": [{"saddle_between": "the reactants' complex and the products' complex, by descents on the potential, whose saddle is like this one", "imaginary_mode_cm-1": "217i", "enthalpy_over_the_free_reactants_at_298_K_kJ_mol": {"ωB97M-V": -122.1, "PW6B95-D3(BJ)": -127.9, "PBE0-D3(BJ)": -125.9, "r²SCAN-D4": -121.2, "CCSD(T)": -126.9, "range": "6.7 kJ/mol, 5% of their mean size", "signs": "agree"}, "of_which_zero_point_kJ_mol": 21.4, "entropy_at_298_K_J_mol_K": -183.1, "parting": ["W–C 2.27 Å, order 0.84", "Al–H 1.71 Å, order 0.39"], "forming": ["W–H 1.81 Å, order 0.53", "Al–C 2.44 Å, order 0.29"], "other_bonds_between_the_two": ["W–Al 2.71 Å, order 0.53", "H–Al 1.78 Å, order 0.29"], "charge_on_the_first_reactants_atoms_e": 0.03, "structure_Å": "W 0.00 0.00 0.00; C -1.31 -0.59 -1.57; H -2.05 0.12 -1.96; H -0.66 -0.92 -2.40; H -1.84 -1.48 -1.19; C 0.75 -2.03 -0.10; H -0.02 -2.79 0.11; H 1.56 -2.17 0.63; H 1.16 -2.24 -1.10; C 0.50 1.73 1.38; H 1.16 1.11 2.01; H 1.11 2.56 0.98; H -0.25 2.15 2.08; C -0.71 -0.67 1.91; H -1.18 0.06 2.58; H -1.45 -1.45 1.67; H 0.12 -1.16 2.44; C 1.98 0.54 -0.62; H 2.09 0.05 -1.60; H 2.23 1.60 -0.72; H 2.69 0.06 0.08; H -1.53 0.77 0.34; Al -1.20 2.42 -0.23; H -2.72 2.48 -0.70; H -0.14 1.42 -1.12; H -0.53 3.85 -0.06"}], "lowest_complexes_found": [{"what": "the products' complex", "enthalpy_over_the_free_reactants_at_298_K_kJ_mol": {"ωB97M-V": -208.2, "PW6B95-D3(BJ)": -212.6, "PBE0-D3(BJ)": -215.5, "r²SCAN-D4": -209.6, "range": "7.3 kJ/mol, 3% of their mean size", "signs": "agree"}, "entropy_at_298_K_J_mol_K": -155.0, "parting": ["W–C 4.10 Å, order 0.00", "Al–H 2.09 Å, order 0.13"], "forming": ["W–H 1.71 Å, order 0.77", "Al–C 1.95 Å, order 1.11"], "other_bonds_between_the_two": ["W–Al 2.72 Å, order 0.56", "W–H 1.80 Å, order 0.55", "H–Al 1.74 Å, order 0.36"], "charge_on_the_first_reactants_atoms_e": -0.13}, {"what": "the reactants' complex", "enthalpy_over_the_free_reactants_at_298_K_kJ_mol": {"ωB97M-V": -135.8, "PW6B95-D3(BJ)": -140.9, "PBE0-D3(BJ)": -136.5, "r²SCAN-D4": -132.2, "range": "8.7 kJ/mol, 6% of their mean size", "signs": "agree"}, "entropy_at_298_K_J_mol_K": -179.9, "parting": ["W–C 2.21 Å, order 1.02", "Al–H 1.71 Å, order 0.40"], "forming": ["W–H 1.83 Å, order 0.52", "Al–C 2.85 Å, order 0.09"], "other_bonds_between_the_two": ["W–Al 2.76 Å, order 0.49", "H–Al 1.70 Å, order 0.40"], "charge_on_the_first_reactants_atoms_e": 0.02}]}], "rates": {"°C": [100, 200, 300, 400], "log10_rate_constant_cm3_per_molecule_and_s": {"ωB97M-V": [-9.4, -9.3, -9.3, -9.2], "PW6B95-D3(BJ)": [-9.4, -9.3, -9.3, -9.2], "PBE0-D3(BJ)": [-9.4, -9.3, -9.3, -9.2], "r²SCAN-D4": [-9.4, -9.3, -9.3, -9.2], "CCSD(T)": [-9.4, -9.3, -9.3, -9.2], "range": [0.0, 0.0, 0.0, 0.0]}, "ωB97M-V_log10_chance_per_collision": [0.0, 0.0, 0.0, 0.0], "ωB97M-V_limited_at_300_°C_by": "the reactants' meeting, so this is only a ceiling, and the need to line up can make the real rate far lower", "ωB97M-V_tunnelling_factor_at_the_highest_saddle": [1.0, 1.0, 1.0, 1.0]}, "doubts": ["Some of these results are doubtful; see the notes after them."], "notes_on_the_results": {"doubts": ["Its highest saddle lies below the free reactants in electronic energy, where transition-state theory overstates the rate. No barrier was sought on the way into the complex before it.", "At 100 °C and 1 bar a complex's free energy in ωB97M-V is 84 kJ/mol under both the free reactants' and the products'. So once collisions have cooled it the pair can be held there, and the products may come far more slowly than this rate, which counts only free reactants."]}, "run_times": ["search over shapes, conformers and spins, with the learned potential OrbMol-v2, 4 runs (4 to 22 atoms): 13 to 99 s each on 4 vCPUs (AMD EPYC, Intel Xeon).", "ωB97X-D3(BJ) relaxations and vibrations, and single points in four functionals, in PySCF, 3 runs (19 to 22 atoms): 810 to 1,654 s each on 8 vCPUs (AMD EPYC).", "ωB97X-D3(BJ) relaxations and vibrations, and single points in four functionals, in PySCF, 2 runs (4 to 7 atoms): 15 to 45 s each on 4 vCPUs (AMD EPYC).", "search for a reaction's path, with the learned potential OrbMol-v2 (26 atoms): 606 s on 16 vCPUs (Intel Xeon).", "ωB97X-D3(BJ) saddle search and vibrations, and single points in four functionals, in PySCF (26 atoms): 2,442 s on 8 vCPUs (AMD EPYC).", "ωB97X-D3(BJ) relaxation of a complex, its vibrations, and single points in four functionals, in PySCF, 2 runs (26 atoms): 2,649 to 3,401 s each on 8 vCPUs (AMD EPYC).", "CCSD(T) in a triple-zeta basis, and MP2 in that and a quadruple-zeta one, in PySCF, 2 runs (22 to 26 atoms): 2,992 to 8,931 s each on 32 vCPUs (Intel Xeon).", "CCSD(T) in a triple-zeta basis, and MP2 in that and a quadruple-zeta one, in PySCF, 2 runs (4 to 7 atoms): 7 to 32 s each on 4 vCPUs (AMD EPYC).", "search for forms with the ligands in other places, with the learned potential OrbMol-v2 (19 atoms): 107 s on 4 vCPUs (AMD EPYC).", "CCSD(T) in a triple-zeta basis, and MP2 in that and a quadruple-zeta one, in PySCF (19 atoms): 1,740 s on 16 vCPUs (AMD EPYC)."]}